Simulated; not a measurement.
{"property": "how strain changes a point defect's energies", "host": "silicon", "formula": "Si", "defect": "Sn on a site of Si paired with an interstitial N", "symbol": "Sn_Si–N_i", "method": "Plane-wave PAW DFT, in a supercell of 256 sites with one k-point away from Γ, Gaussian smearing of 0.01 eV and no symmetry, at 0 K and without vibrations, dispersion or spin–orbit coupling. Each charge starts from its own lowest site, structure and spin, which a search of many sites, rebonded shapes and random moves had found in r²SCAN and HSE06, without strain and with an older build. HSE06 relaxed the atoms to 0.005 eV/Å without strain, and to 0.01 at each strain of the series. DD-r²SCAN and r²SCAN each moved the atoms again, without strain. Each method has its own lattice and elastic constants, and its cutoff's middle is 510 eV in HSE06, 570 eV in DD-r²SCAN and 570 eV in r²SCAN. DD-r²SCAN is a dielectric-dependent global hybrid on r²SCAN, whose 8.5% of exact exchange is the inverse of r²SCAN's optical permittivity. G₀W₀ gives only the slope of the host's gap, on r²SCAN's orbitals and lattice and among 6×6×6 k-points, and warned that its gap or screening isn't converged. Each relaxed cell was searched for lower electronic states, with an open shell's net spin held. A strained one starts from the unstrained structure and magnetic order, so another form may come lower under strain. Dipoles come from the stress less the perfect supercell's, averaged over the defect's own symmetry. Charged formation energies have Kumagai and Oba's correction, with r²SCAN's static permittivity and its slope in the strain. Their dipoles take the band edge's own slope, in place of the program's estimated offset.", "known_error": "Against measurements, and as a share of their mean size, HSE06 missed the volumes of 12 dopants in Si, Ge, GaAs and diamond by 20% on average, the pressure shifts of 16 levels in Si, Ge, GaAs and InP by 19%, and the traceless dipoles of 6 defects in Si and diamond by 26%, with every clear sign right. Most of those levels' shifts are largely the band's own. No other host was checked, and so no oxide or nitride.", "definitions": "Strain and stress are positive in tension. The conventional cell's a lies along x and its b in the plane of x and y, and tensors are listed as xx, yy, zz, yz, xz and xy. The elastic dipole is minus the formation energy's slope in the strain, with the atoms' chemical potentials fixed. The relaxation volume is that energy's slope in the pressure, where 1 Å³ is 6.24 meV/GPa. It's the crystal's change of volume at a fixed number of sites. An atom's listed neighbours are only its nearest, and may leave out bonds that are over about a tenth longer. A charged defect's values depend on where its electrons go, and have the Fermi level tied to the valence band's top unless they name the conduction band. Where a strain splits either edge, dipoles and slopes take its mean, while the series takes the highest valence state and the lowest conduction one. Under biaxial strain the crystal is a film on the named plane with a free face, and under uniaxial stress a bar along the named direction with free sides, both by linear elasticity. Slopes are for the printed orientation under each equivalent plane or direction. The series takes at each sign the one that lowers the energy most, as if the defect could turn. Each charge is oriented and turned by itself, so the difference of two charges' printed slopes needn't be a level's.", "notes": [], "host_crystal": {"space_group": "Fd-3m", "a_b_c_Å": {"HSE06": [5.439, 5.439, 5.439], "DD-r²SCAN": [5.438, 5.438, 5.438], "r²SCAN": [5.444, 5.444, 5.444]}, "volume_per_atom_Å3": {"HSE06": 20.11, "DD-r²SCAN": 20.1, "r²SCAN": 20.17}, "bulk_modulus_GPa": {"HSE06": 98, "DD-r²SCAN": 99, "r²SCAN": 97}, "elastic_constants_in_HSE06_GPa": {"C11": 169, "C12": 63, "C44": 81}, "band_gap_eV": {"HSE06": 1.14, "DD-r²SCAN": 1.13, "r²SCAN": 0.77}, "gap_under_pressure_meV_per_GPa": {"HSE06": -17.8, "DD-r²SCAN": -17.0, "r²SCAN": -17.7, "G₀W₀": -15.4}, "dipole_to_add_per_unit_charge_for_the_conduction_band_in_HSE06_eV": [-1.7, -1.7, -1.7, 0.0, 0.0, 0.0]}, "states": [{"charge": 1, "net_spin_μB": 0, "structure_in_HSE06": {"point_group_within_0.04_Å": "m", "in_words": "One Sn has 4 Si at 2.55 to 2.72 Å, and lies 0.35 Å from a site of Si, which in the perfect crystal has 4 neighbours at a mean 2.35 Å. One N lies between the sites, with 3 Si at 1.70 to 1.76 Å. One Si has 1 N at 1.70 Å and 2 Si at 2.31 Å, and lies 0.64 Å from a site of Si, which in the perfect crystal has 4 neighbours at a mean 2.35 Å. The host's other largest moves are Si by 0.61 Å.", "nearest_atoms_Å": ["Si -0.64 0.64 0.71", "N -0.97 0.97 -0.92", "Sn 1.61 -1.61 0.21", "Si 0.17 -0.17 -1.60", "Si -2.16 2.16 -1.45", "Si 0.64 2.28 1.72", "Si -2.28 -0.64 1.72", "Si 0.35 -3.29 1.65", "Si 3.29 -0.35 1.65", "Si 3.16 -3.16 -1.27"]}, "Bader_charges_and_volumes_in_HSE06": "Sn +0.17 e and 26.5 Å³; N -2.45 e and 17.3 Å³; Si +0.36 e and 18.7 Å³", "elastic_dipole_eV": {"HSE06": [5.6, 5.6, 20.2, -2.9, 2.9, 7.6], "DD-r²SCAN": [5.6, 5.6, 20.5, -2.9, 2.9, 7.7], "r²SCAN": [5.6, 5.6, 20.3, -2.8, 2.8, 7.6]}, "relaxation_volume_Å3": {"HSE06": 17.1, "DD-r²SCAN": 17.2, "r²SCAN": 17.4}, "relaxation_volume_with_the_Fermi_level_at_the_conduction_band_Å3": {"HSE06": 14.3, "DD-r²SCAN": 14.4, "r²SCAN": 14.6}, "slopes_of_the_formation_energy": {"meV_per_%_of_biaxial_strain": {"(0 0 1)": {"HSE06": 38, "DD-r²SCAN": 38, "r²SCAN": 36}, "(0 1 0), (1 0 0)": {"HSE06": -217, "DD-r²SCAN": -220, "r²SCAN": -218}}, "meV_per_%_of_strain_under_uniaxial_stress": {"[1 1 0]": {"HSE06": -63, "DD-r²SCAN": -64, "r²SCAN": -63}, "[1 -1 0]": {"HSE06": 99, "DD-r²SCAN": 100, "r²SCAN": 97}, "[1 0 -1], [0 1 1]": {"HSE06": -71, "DD-r²SCAN": -73, "r²SCAN": -72}, "[1 0 1], [0 1 -1]": {"HSE06": -132, "DD-r²SCAN": -134, "r²SCAN": -132}}}}, {"charge": 0, "net_spin_μB": 1, "structure_in_HSE06": {"point_group_within_0.04_Å": "m", "in_words": "One Sn has 4 Si at 2.55 to 2.64 Å, and lies 0.35 Å from a site of Si, which in the perfect crystal has 4 neighbours at a mean 2.35 Å. One N lies between the sites, with 3 Si at 1.73 to 1.75 Å. One Si has 1 N at 1.73 Å and 2 Si at 2.29 Å, and lies 0.71 Å from a site of Si, which in the perfect crystal has 4 neighbours at a mean 2.35 Å. The host's other largest moves are Si by 0.56 Å. The largest moments, in μB, are 0.32 on Si.", "nearest_atoms_Å": ["Si 0.64 -0.64 0.77", "N 0.94 -0.94 -0.90", "Sn -1.58 1.58 0.13", "Si 2.12 -2.12 -1.43", "Si -0.19 0.19 -1.60", "Si -0.57 -2.34 1.73", "Si 2.34 0.57 1.73", "Si -0.34 3.24 1.61", "Si -3.24 0.34 1.61", "Si -3.17 3.17 -1.27"]}, "elastic_dipole_eV": {"HSE06": [4.9, 4.9, 20.0, 0.7, -0.7, 6.4], "DD-r²SCAN": [5.0, 5.0, 20.4, 0.7, -0.7, 6.3], "r²SCAN": [4.9, 4.9, 20.0, 0.8, -0.8, 6.2]}, "relaxation_volume_Å3": {"HSE06": 16.2, "DD-r²SCAN": 16.4, "r²SCAN": 16.4}, "slopes_of_the_formation_energy": {"meV_per_%_of_biaxial_strain": {"(0 0 1)": {"HSE06": 51, "DD-r²SCAN": 50, "r²SCAN": 49}, "(0 1 0), (1 0 0)": {"HSE06": -213, "DD-r²SCAN": -217, "r²SCAN": -213}}, "meV_per_%_of_strain_under_uniaxial_stress": {"[1 1 0]": {"HSE06": -44, "DD-r²SCAN": -43, "r²SCAN": -42}, "[1 -1 0]": {"HSE06": 92, "DD-r²SCAN": 90, "r²SCAN": 89}, "[1 0 -1], [0 1 1]": {"HSE06": -106, "DD-r²SCAN": -109, "r²SCAN": -108}, "[1 0 1], [0 1 -1]": {"HSE06": -93, "DD-r²SCAN": -94, "r²SCAN": -92}}}}, {"charge": -1, "net_spin_μB": 0, "structure_in_HSE06": {"point_group_within_0.04_Å": "m", "in_words": "One Sn has 4 Si at 2.55 to 2.60 Å, and lies 0.31 Å from a site of Si, which in the perfect crystal has 4 neighbours at a mean 2.35 Å. One N has 3 Si at 1.74 to 1.76 Å, and lies 1.06 Å from a site of Si, which in the perfect crystal has 4 neighbours at a mean 2.35 Å. One Si has 1 N at 1.76 Å and 2 Si at 2.31 Å, and lies 0.91 Å from a site of Si, which in the perfect crystal has 4 neighbours at a mean 2.35 Å. The host's other largest moves are Si by 0.52 Å, Si by 0.49 Å and Si by 0.41 Å.", "nearest_atoms_Å": ["Si -1.10 1.10 0.79", "N -0.76 0.76 -0.90", "Sn 1.86 -1.86 0.11", "Si 0.40 -0.40 -1.48", "Si -1.90 1.90 -1.61", "Si 0.80 2.05 1.70", "Si -2.05 -0.80 1.70", "Si 0.60 -3.50 1.60", "Si 3.50 -0.60 1.60", "Si 3.41 -3.41 -1.29", "Si -3.02 3.02 0.17"]}, "Bader_charges_and_volumes_in_HSE06": "Sn +0.21 e and 26.7 Å³; N -2.39 e and 17.0 Å³; Si +0.73 e and 15.7 Å³", "elastic_dipole_eV": {"HSE06": [2.8, 2.8, 18.8, -2.5, 2.5, 5.8], "DD-r²SCAN": [2.9, 2.9, 19.3, -2.4, 2.4, 5.8], "r²SCAN": [2.8, 2.8, 18.9, -2.3, 2.3, 5.6]}, "relaxation_volume_Å3": {"HSE06": 13.4, "DD-r²SCAN": 13.5, "r²SCAN": 13.6}, "relaxation_volume_with_the_Fermi_level_at_the_conduction_band_Å3": {"HSE06": 16.2, "DD-r²SCAN": 16.2, "r²SCAN": 16.4}, "slopes_of_the_formation_energy": {"meV_per_%_of_biaxial_strain": {"(0 0 1)": {"HSE06": 83, "DD-r²SCAN": 84, "r²SCAN": 82}, "(0 1 0), (1 0 0)": {"HSE06": -196, "DD-r²SCAN": -200, "r²SCAN": -196}}, "meV_per_%_of_strain_under_uniaxial_stress": {"[1 1 0]": {"HSE06": -23, "DD-r²SCAN": -22, "r²SCAN": -22}, "[1 -1 0]": {"HSE06": 101, "DD-r²SCAN": 101, "r²SCAN": 98}, "[1 0 -1], [0 1 1]": {"HSE06": -64, "DD-r²SCAN": -68, "r²SCAN": -67}, "[1 0 1], [0 1 -1]": {"HSE06": -119, "DD-r²SCAN": -120, "r²SCAN": -117}}}}], "levels": [{"transition": "(+1/0)", "above_the_valence_band_eV": {"HSE06": 0.62, "DD-r²SCAN": 0.54, "r²SCAN": 0.36}, "growth_of_its_distance_from_the_valence_band_meV_per_GPa": {"HSE06": -6, "DD-r²SCAN": -5, "r²SCAN": -6}, "growth_of_its_distance_from_the_conduction_band_meV_per_GPa": {"HSE06": -12, "DD-r²SCAN": -12, "r²SCAN": -12}}, {"transition": "(0/-1)", "notes": ["In r²SCAN it lies outside the gap."], "above_the_valence_band_eV": {"HSE06": 1.04, "DD-r²SCAN": 1.03, "r²SCAN": 0.8}, "growth_of_its_distance_from_the_valence_band_meV_per_GPa": {"HSE06": -18, "DD-r²SCAN": -18, "r²SCAN": -18}, "growth_of_its_distance_from_the_conduction_band_meV_per_GPa": {"HSE06": 0, "DD-r²SCAN": 1, "r²SCAN": 0}}], "agreement_of_the_methods": "Each of the defect's volumes and slopes has 3 methods. Of the 26 that aren't close to zero, they agree on every sign, and their range is a median 2% of the largest size. They agree on the order of the charges' volumes.", "series_in_HSE06": {"hydrostatic_pressure": {"volume_change_%": [-1.5, 0.0, 1.5], "pressure_GPa": [1.52, 0.0, -1.42], "band_gap_eV": [1.109, 1.136, 1.162], "charge_+1": {"change_in_formation_energy_meV": [159, 0, -155], "the_same_at_the_conduction_band_meV": [132, 0, -129], "mean_distance_from_Sn_to_its_4_nearest_Si_Å": [2.603, 2.616, 2.629], "mean_distance_from_N_to_its_3_nearest_Si_Å": [1.735, 1.739, 1.743]}, "charge_0": {"change_in_formation_energy_meV": [151, 0, -147], "mean_distance_from_Sn_to_its_4_nearest_Si_Å": [2.578, 2.591, 2.603], "mean_distance_from_N_to_its_3_nearest_Si_Å": [1.741, 1.746, 1.75]}, "charge_-1": {"change_in_formation_energy_meV": [123, 0, -122], "mean_distance_from_Sn_to_its_4_nearest_Si_Å": [2.561, 2.575, 2.588], "mean_distance_from_N_to_its_3_nearest_Si_Å": [1.745, 1.75, 1.754]}, "(+1/0)_above_the_valence_band_eV": [0.611, 0.62, 0.628], "(0/-1)_above_the_valence_band_eV": [1.013, 1.04, 1.066]}, "biaxial_strain_on_(0 0 1)_unless_another_is_named": {"strain_%": [-2.0, -1.0, 0.0, 1.0, 2.0], "stress_GPa": [-3.92, -1.9, 0.0, 1.8, 3.49], "volume_change_per_unit_strain": 1.26, "band_gap_eV": [0.89, 1.015, 1.136, 0.965, 0.8], "rise_of_the_valence_top_beyond_its_mean_slope_meV": [97, 46, 0, 86, 169], "what_spin–orbit_coupling_would_add_to_that_rise_meV": [0, 0, 0, -14, -15], "charge_+1": {"plane": ["(0 0 1)", "(0 0 1)", null, "(0 1 0)", "(0 1 0)"], "change_in_formation_energy_meV": [1, 3, 0, -132, -269], "the_same_at_the_conduction_band_meV": [-245, -118, 0, -303, -605], "mean_distance_from_Sn_to_its_4_nearest_Si_Å": [2.595, 2.606, 2.616, 2.627, 2.637], "mean_distance_from_N_to_its_3_nearest_Si_Å": [1.731, 1.735, 1.739, 1.742, 1.746]}, "charge_0": {"plane": ["(0 0 1)", "(0 0 1)", null, "(0 1 0)", "(0 1 0)"], "change_in_formation_energy_meV": [-123, -56, 0, -214, -432], "mean_distance_from_Sn_to_its_4_nearest_Si_Å": [2.571, 2.58, 2.591, 2.601, 2.611], "mean_distance_from_N_to_its_3_nearest_Si_Å": [1.738, 1.742, 1.746, 1.749, 1.753]}, "charge_-1": {"plane": ["(0 0 1)", "(0 0 1)", null, "(0 1 0)", "(0 1 0)"], "change_in_formation_energy_meV": [-289, -136, 0, -284, -572], "mean_distance_from_Sn_to_its_4_nearest_Si_Å": [2.551, 2.562, 2.575, 2.585, 2.596], "mean_distance_from_N_to_its_3_nearest_Si_Å": [1.742, 1.746, 1.75, 1.753, 1.757]}, "(+1/0)_above_the_valence_band_eV": [0.495, 0.56, 0.62, 0.537, 0.457], "(0/-1)_above_the_valence_band_eV": [0.875, 0.961, 1.04, 0.971, 0.9], "notes": ["At +1% and +2%, (0/-1) lies in the conduction band, so the charge -1 isn't stable in the gap there, though the supercell holds it."]}, "uniaxial_stress_along_[1 1 0]_unless_another_is_named": {"strain_%": [-1.0, 0.0, 1.0], "stress_GPa": [-1.76, 0.0, 1.7], "volume_change_per_unit_strain": 0.59, "band_gap_eV": [1.027, 1.136, 1.048], "rise_of_the_valence_top_beyond_its_mean_slope_meV": [74, 0, 40], "what_spin–orbit_coupling_would_add_to_that_rise_meV": [-13, 0, -5], "charge_+1": {"direction": ["[1 -1 0]", null, "[1 0 1]"], "change_in_formation_energy_meV": [-29, 0, -93], "the_same_at_the_conduction_band_meV": [-138, 0, -181], "mean_distance_from_Sn_to_its_4_nearest_Si_Å": [2.611, 2.616, 2.624], "mean_distance_from_N_to_its_3_nearest_Si_Å": [1.736, 1.739, 1.741]}, "charge_0": {"direction": ["[1 -1 0]", null, "[1 0 -1]"], "change_in_formation_energy_meV": [-96, 0, -107], "mean_distance_from_Sn_to_its_4_nearest_Si_Å": [2.585, 2.591, 2.597], "mean_distance_from_N_to_its_3_nearest_Si_Å": [1.742, 1.746, 1.748]}, "charge_-1": {"direction": ["[1 -1 0]", null, "[1 0 1]"], "change_in_formation_energy_meV": [-180, 0, -161], "mean_distance_from_Sn_to_its_4_nearest_Si_Å": [2.567, 2.575, 2.581], "mean_distance_from_N_to_its_3_nearest_Si_Å": [1.746, 1.75, 1.751]}, "(+1/0)_above_the_valence_band_eV": [0.552, 0.62, 0.605], "(0/-1)_above_the_valence_band_eV": [0.957, 1.04, 0.987]}}, "run_times": ["HSE06 relaxation and search for lower states of the perfect supercell, in the DFT code (256 atoms): 48 s on one H200.", "HSE06 relaxation and search for lower states, in the DFT code, in which at least one calculation stopped for want of memory, 2 runs (257 atoms): 1,654 to 1,864 s each on 16 vCPUs (Intel Xeon).", "HSE06 relaxation and search for lower states, in the DFT code, 2 runs (257 atoms): 64 to 66 s each on one H100.", "HSE06 relaxations and searches for lower states under strain of the perfect supercell, in the DFT code, 6 runs (256 atoms): 78 to 147 s each on one H200.", "HSE06 relaxations and searches for lower states under strain, in the DFT code, 3 runs (257 atoms): 383 to 447 s each on one H100.", "HSE06 relaxation and search for lower states, in the DFT code (257 atoms): 2,142 s on 16 vCPUs (AMD EPYC).", "DD-r²SCAN relaxation and search for lower states of the perfect supercell, in the DFT code (256 atoms): 62 s on one H200.", "DD-r²SCAN relaxation and search for lower states, in the DFT code, 3 runs (257 atoms): 70 to 86 s each on one H100.", "r²SCAN relaxation and search for lower states of the perfect supercell, in the DFT code (256 atoms): 229 s on 16 vCPUs (AMD EPYC).", "r²SCAN relaxation and search for lower states, in the DFT code, 3 runs (257 atoms): 186 to 1,003 s each on 16 vCPUs (AMD EPYC, Intel Xeon)."]}